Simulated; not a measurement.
{"formula": "YB12H12", "space_group": "C2/c", "property": "orbital make-up of the electronic states", "method": {"name": "r²SCAN, with Löwdin's projections of the states", "program": "our DFT code", "known_error": "In our tests on 61 crystals, our DFT code and VASP agreed within 0.05 eV on a centre and 1 point on a share nine times in ten, but another choice of orbitals often changes a share by 10 to 60% of itself, and typically moves a centre by 0.1 eV, or by 0.3 for an early metal's d and 0.7 for a metal's p."}, "notes": ["Our DFT code projects the states on free atoms' orbitals, made orthogonal by Löwdin's method, and our own script averages over energy, so counts and shares are approximate.", "A shell's centre is the mean energy of the middle 80% of its filled states, over all its element's atoms, and its marks are the means around their 10% and 90% points. Its count includes its share of the bonds, so a formally empty shell has one too.", "Energies are from the valence-band top, and states are counted down to −12 eV, or −17 for Y 4d and B 2p. A shell may have gaps between its marks, so its centre is a mean and needn't be a level. Weight in a distant band can pull a mark far out, and the centre too.", "The shares of the highest filled and the lowest empty state are means over any states that are degenerate with them. Those within 0.3 eV can differ, since a flatter band nearby can outweigh that state.", "The rest of the states lies in shells that aren't named, such as most elements' outer s, or in no orbital, as between the atoms. Most metals' empty p shells aren't projected on, so their neighbours' counts and shares take in part of that weight.", "The d shell of Y is wide enough to take in part of the neighbours' states, so its weight in the filled states can be too high.", "The remaining notes are on the crystal's structure and ground state.", "r²SCAN can choose the wrong magnetic order, or give one to a crystal that really has none."], "caution": "The crystal's structure or ground state is in some doubt; see the notes after the results.", "structure": {"cell": {"a": 6.683, "b": 12.378, "c": 12.407, "beta": 91.78}, "sites": [["Y", "4e", 0, 0.1907, 0.25], ["B", "8f", 0.0429, 0.1408, 0.8867], ["B", "8f", 0.0874, 0.0258, 0.8051], ["B", "8f", 0.0889, 0.2567, 0.805], ["B", "8f", 0.1582, 0.2119, 0.6755], ["B", "8f", 0.1615, 0.0689, 0.6742], ["B", "8f", 0.2384, 0.1407, 0.7932], ["H", "8f", 0.0761, 0.1413, -0.0187], ["H", "8f", 0.0913, 0.3576, 0.1718], ["H", "8f", 0.1545, 0.0545, 0.3486], ["H", "8f", 0.1605, 0.3378, 0.8435], ["H", "8f", 0.2239, 0.4804, 0.3779], ["H", "8f", 0.2254, 0.2392, 0.3808]], "relaxed_in": "r²SCAN", "starting_structure": "a guess, made by putting other elements into another crystal's structure, and relaxing or resizing it with learned potentials"}, "values": {"filled_shells": {"Y 4d": {"electrons_per_atom": 1.8, "centre_eV": -3.92, "lower_mark_eV": -9.6, "upper_mark_eV": 0.0}, "B 2p": {"electrons_per_atom": 2.3, "centre_eV": -6.67, "lower_mark_eV": -11.6, "upper_mark_eV": -4.6}, "H 1s": {"electrons_per_atom": 0.9, "centre_eV": -6.86, "lower_mark_eV": -9.7, "upper_mark_eV": -4.7}}, "shares_within_0.3_eV_of_the_valence_band_top_percent": {"Y 4d": 76, "B 2p": 9, "H 1s": 3, "the rest": 11}, "shares_within_0.3_eV_of_the_conduction_band_bottom_percent": {"Y 4d": 58, "B 2p": 28, "H 1s": 6, "the rest": 8}, "shares_of_the_highest_filled_state_percent": {"Y 4d": 78, "B 2p": 11, "H 1s": 2, "the rest": 9}, "shares_of_the_lowest_empty_state_percent": {"Y 4d": 60, "B 2p": 28, "H 1s": 5, "the rest": 7}}, "ground_state": {"method": "r²SCAN", "program": "our DFT code", "energy_above_hull_meV_per_atom": 0, "magnetic_order": "antiferromagnetic"}, "notes_on_the_results": {"notes": ["The remaining notes are on the crystal's structure and ground state.", "Where a spin is spread over several atoms, as here, the gap in r²SCAN was typically about half of HSE06's in our tests."]}, "run_times": {"this_property": ["Our DFT code, r²SCAN single point with density of states (50 atoms, 75 k-points, 500-point k-mesh for the density of states, spin-polarised): 7.3 min on 16 vCPUs (Intel Xeon)."]}}